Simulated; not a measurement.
{"series": "Ti in place of Rh at the dislocations of Rh", "what_changes": "the dislocation", "about": "These values are gathered from the members' own records, and the series may have further members that aren't given here. A pair of members is compared in the methods that have both. The methods disagree on it if two put it in opposite orders, each by more than any stated margin, and it's otherwise too close to tell if one is within that margin. Signs are counted likewise. A percentage is null where the mean size is within the margin. Agreement between methods doesn't show that they're right.", "quantities": [{"quantity": "the binding energy at the best place found, in eV (positive for attraction)", "methods_and_checks": ["Plane-wave PAW DFT, on periodic arrays of dislocations 1 to 4 nm apart. PBEsol relaxed the structures, or RPBE those of Fe, Co and Ni, and the other methods are single points. This kind of calculation narrowly missed its check against measurements. r²SCAN gave 9 of 13 bindings within a factor of 1.5 (median error 18%), while H in Al, N in Fe, O in Ta and Ag in Al were 36 to 70% too weak. Differences between like cases had 13 of 16 signs right, but a median error of 53%, where 50% was allowed. That covers only the hosts Al, Fe, Ni, Cu, Ag, Ta and W."], "members": [{"member": "1/2⟨110⟩ edge dislocation"}, {"member": "1/2⟨110⟩ 60° dislocation", "PBEsol": 0.3}]}]}